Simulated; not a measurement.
{"subject": "Diffusion of Cl in place of Ti, with one Ti vacancy, along the (011) twin boundary of TiSi2 (C54)", "series": ["Vacancies, alone or with a guest, diffusing along the (011) twin boundary of TiSi2 (C54), in which the moving element changes", "Diffusion of Cl in place of Ti, with one Ti vacancy, along grain boundaries of TiSi2 (C54), in which the boundary changes"], "method": "Plane-wave PAW r²SCAN, at a cutoff of 360 eV, with no spin–orbit coupling, zero-point energy, tunnelling or entropy. The periodic cell has 192 sites and one defect, 11.2 Å from its images. Its size is fixed, as are the atoms at its second boundary, 12.0 Å away. The perfect crystal's cell has 96 sites, and meshes that are about as dense. The perfect crystal's lowest form was also relaxed in r²SCAN in a cell of 384 sites. That changes its lowest energy by -0.21 eV in r²SCAN, and the segregation energies count from there. PBEsol and RPBE take r²SCAN's change. The perfect crystal's barriers are still the smaller cell's. A learned potential proposed the defect's forms and the hops between them, some of several atoms at once, within about 4.5 Å of the boundary. An optimiser of ours then relaxed on r²SCAN's forces the forms that might be lowest, and the forms and saddles of the lowest routes, aiming at 0.03 eV/Å, on 4 k-points and with a Gaussian smearing of 0.25 eV. Those runs had no spin. It passed by those of the host's hops that the potential, corrected by the case's DFT results, put about 0.3 eV or more under their route's top. For some lesser hop it found only a path that stays under the route's top, and no saddle. Hops in which atoms pass from site to site in a ring round the cell, or that take an antisite about half its width from the rest of the defect, were left out. Each relaxed hop was traced from end to end, in steps that move no atom by more than about 1 Å, so a short one may have no points but its ends and its top. No frequencies were calculated. Each energy is a single point on 22 k-points, with a search for lower electronic states, extrapolated from a smearing of 0.15 eV. There the program solves a few k-points and interpolates to the rest, and the search's trials take a coarser mesh. The other methods are such single points on r²SCAN's deciding structures, on 22 k-points, scaled to their own volume of TiSi2: PBEsol (390 eV, lengths × 0.996) and RPBE (390 eV, lengths × 1.0114). Lengths, charges and moments are r²SCAN's. A route is a chain of hops that carries Cl on without end, at least partly along the named direction, and its migration barrier is its highest point over that defect's lowest form. A guest and its vacancy or extra atom travel together, within about half the cell's width, so routes on which they part are left out. Of the host's atoms only Ti was sent from site to site, so forms and routes with antisites weren't sought, though any that turned up count. They could raise or lower the barrier. Each migration barrier counts from the lowest state in its own cell, so where the boundary binds the mover it can have a higher one than the crystal and still carry more.", "known_errors": "In random cases without a gap, a second search, twice as hard and on another potential, changed the easiest direction's value by 0.03 eV on average (2% of the mean value), and by over 0.1 eV in 4 of 32, and the other direction's by 0.02 eV on average (1% of the mean value), and by over 0.1 eV in 3 of 32. In tests, mostly of metals' grain boundaries, a new search in a cell of about twice the area changed the easiest direction's value by 0.15 eV on average (8% of the mean value), and by over 0.1 eV in 7 of 12, and the other direction's by 0.13 eV on average (6% of the mean value), and by over 0.1 eV in 3 of 11. One ordered boundary or interface at 0 K isn't a real one, which is more disordered and has many routes. ", "lab_check": "Too few measurements could be compared to pass or fail our migration barriers in conducting compounds. The mean error of r²SCAN was 1.56 eV for 3 loosely measured activation energies of guests in films of TiN (205% of their size, with all of ours too high). Such measurements disagree widely, and a film may have open gaps between its grains.", "clean_boundary": {"method": "r²SCAN", "crystal": "C54", "disorientation_deg": 88.03, "energy_J_m2": 0.273, "excess_volume_A": 0.12, "work_of_separation_J_m2": 3.71, "roomiest_hole_radius_A": 2.19, "roomiest_hole_radius_in_the_bulk_A": 1.74, "repeat_in_coincidence_cells": 1, "found_by": "A search of 1,394 trials on interatomic potentials, ranked by the learned PET-MAD, varied the grains' slide, the boundary's number of atoms and its repeat, at the crystal's composition. r²SCAN relaxed the lowest candidates, and this is the lowest of those that ended soundly, or the simplest that ties with it."}, "doubts": ["Some of these results are doubtful; see the notes after them."], "in_the_perfect_crystal": [{"defect": "Cl in place of Ti, with one Ti vacancy", "searched": {"PET-MAD": {"starts": 34, "forms": 42, "paths": 395}, "r²SCAN": {"forms": 17, "paths": 4, "further_tops_looked_at": 13}}, "forms": [{"form": "A", "Cl": {"neighbours_A": {"Ti": [2.41, 2.58, 2.72], "Si": [2.78, 2.81, 2.88, 2.9, 3.06, 3.09]}, "next_atom_beyond_those_A": 3.15, "Voronoi_volume_A3": 17.3, "from_the_nearest_Ti_site_A": 2.45, "Bader_charge_e": -0.76}, "antisites": ["Cl on Si, 2.7 Å from the empty site", "Si on Ti, 3.2 Å from the empty site"], "element_of_the_empty_site": "Ti", "emptiest_Ti_site_before_it_was_emptied": {"neighbours_A": {"Si": [2.55, 2.55, 2.55, 2.55, 2.74, 2.74, 2.74, 2.74, 2.78, 2.78], "Ti": [3.19, 3.19, 3.19, 3.19]}, "next_atom_beyond_those_A": 4.18, "Voronoi_volume_A3": 14.0}, "nearest_atom_to_that_site_now_A": 2.39, "Cl_to_that_A": 2.82, "host_atoms_well_off_their_sites": 1, "over_the_lowest_form_eV": {"r²SCAN": 0.0}}, {"form": "B", "Cl": {"neighbours_A": {"Ti": [2.43, 2.62, 2.74, 2.77], "Si": [2.75, 2.8, 2.87, 2.97, 2.99, 3.06]}, "next_atom_beyond_those_A": 3.19, "Voronoi_volume_A3": 16.1, "from_the_nearest_Ti_site_A": 2.48, "Bader_charge_e": -0.78}, "antisites": ["Cl on Si, 6.5 Å from the empty site", "Si on Ti, 4.6 Å from the empty site"], "element_of_the_empty_site": "Ti", "emptiest_Ti_site_before_it_was_emptied": {"neighbours_A": {"Si": [2.55, 2.55, 2.55, 2.55, 2.74, 2.74, 2.74, 2.74, 2.78, 2.78], "Ti": [3.19, 3.19, 3.19, 3.19]}, "next_atom_beyond_those_A": 4.18, "Voronoi_volume_A3": 14.0}, "nearest_atom_to_that_site_now_A": 2.31, "Cl_to_that_A": 6.5, "host_atoms_well_off_their_sites": 1, "over_the_lowest_form_eV": {"r²SCAN": 0.44}}, {"form": "C", "Cl": {"neighbours_A": {"Ti": [2.43, 2.62, 2.7, 2.75], "Si": [2.75, 2.79, 2.91, 2.97, 3.03, 3.06]}, "next_atom_beyond_those_A": 3.2, "Voronoi_volume_A3": 16.1, "from_the_nearest_Ti_site_A": 2.49, "Bader_charge_e": -0.78}, "antisites": ["Cl on Si, 4.2 Å from the empty site", "Si on Ti, 4.8 Å from the empty site"], "element_of_the_empty_site": "Ti", "emptiest_Ti_site_before_it_was_emptied": {"neighbours_A": {"Si": [2.55, 2.55, 2.55, 2.55, 2.74, 2.74, 2.74, 2.74, 2.78, 2.78], "Ti": [3.19, 3.19, 3.19, 3.19]}, "next_atom_beyond_those_A": 4.18, "Voronoi_volume_A3": 14.0}, "nearest_atom_to_that_site_now_A": 2.36, "Cl_to_that_A": 4.2, "host_atoms_well_off_their_sites": 1, "over_the_lowest_form_eV": {"r²SCAN": 0.61}}, {"form": "D", "Cl": {"neighbours_A": {"Si": [2.24, 2.26]}, "next_atom_beyond_those_A": 2.51, "Voronoi_volume_A3": 16.4, "from_the_nearest_Ti_site_A": 1.03, "Bader_charge_e": -0.94}, "emptiest_Ti_site_before_it_was_emptied": {"neighbours_A": {"Si": [2.55, 2.55, 2.55, 2.55, 2.74, 2.74, 2.74, 2.74, 2.78, 2.78], "Ti": [3.19, 3.19, 3.19, 3.19]}, "next_atom_beyond_those_A": 4.18, "Voronoi_volume_A3": 14.0}, "nearest_atom_to_that_site_now_A": 2.2, "Cl_to_that_A": 5.07, "over_the_lowest_form_eV": {"r²SCAN": 1.01}}], "main_hops": [{"hop": 1, "between_forms": ["D", "B"], "atoms_that_move_A": [["Si", 3.41], ["Cl", 1.93]], "Cl_at_the_top": {"neighbours_A": {"Si": [2.28, 2.29], "Ti": [2.5, 2.53]}, "next_atom_beyond_those_A": 3.01, "Voronoi_volume_A3": 16.7, "Bader_charge_e": -0.93}, "top_over_its_two_ends_eV": {"r²SCAN": [2.17, 2.74]}, "top_over_the_lowest_form_eV": {"r²SCAN": 3.18}}, {"hop": 2, "between_forms": ["B", "C"], "atoms_that_move_A": [["Ti", 3.22]], "Ti_at_the_top": {"neighbours_A": {"Si": [2.48, 2.52, 2.56, 2.69, 2.7, 2.74, 2.87, 3.08]}, "next_atom_beyond_those_A": 3.39, "Voronoi_volume_A3": 18.3, "Bader_charge_e": 1.28}, "top_over_its_two_ends_eV": {"r²SCAN": [3.22, 3.05]}, "top_over_the_lowest_form_eV": {"r²SCAN": 3.66}}], "lowest_route_in_any_direction": {"hops_in_a_repeat": 36, "repeat_A": 4.75, "highest_hop": 2, "migration_barrier_eV": {"r²SCAN": 3.66, "PBEsol": 3.9, "RPBE": 3.44}}}], "at_the_boundary": [{"defect": "Cl in place of Ti, with one Ti vacancy", "searched": {"PET-MAD": {"starts": 59, "forms": 109, "paths": 558}, "r²SCAN": {"forms": 39, "paths": 24, "further_tops_looked_at": 14}}, "forms": [{"form": "A", "Cl": {"height_A": 2.02, "neighbours_A": {"Ti": [2.48, 2.62, 2.74], "Si": [2.81, 2.83, 2.87, 2.91, 3.08, 3.18, 3.24, 3.26, 3.27]}, "next_atom_beyond_those_A": 3.92, "Voronoi_volume_A3": 19.2, "from_the_nearest_Ti_site_A": 2.54, "Bader_charge_e": -0.72}, "antisites": ["Cl on Si, 2.8 Å from the empty site", "Si on Ti, 3.2 Å from the empty site"], "element_of_the_empty_site": "Ti", "emptiest_Ti_site_before_it_was_emptied": {"height_A": 0.0, "neighbours_A": {"Si": [2.58, 2.58, 2.59, 2.59, 2.75, 2.75, 2.79, 2.79, 2.84, 2.84], "Ti": [3.22, 3.22, 3.24, 3.24]}, "next_atom_beyond_those_A": 4.2, "Voronoi_volume_A3": 15.1}, "nearest_atom_to_that_site_now_A": 2.47, "Cl_to_that_A": 2.79, "host_atoms_well_off_their_sites": 1, "over_the_lowest_form_eV": {"r²SCAN": 0.0}}, {"form": "B", "Cl": {"height_A": 0.5, "neighbours_A": {"Si": [2.34, 2.64, 2.91, 2.96, 2.98, 2.98], "Ti": [2.55, 2.77]}, "next_atom_beyond_those_A": 3.1, "Voronoi_volume_A3": 17.4, "from_the_nearest_Ti_site_A": 1.02, "Bader_charge_e": -0.77}, "emptiest_Ti_site_before_it_was_emptied": {"height_A": 0.0, "neighbours_A": {"Si": [2.58, 2.58, 2.59, 2.59, 2.75, 2.75, 2.79, 2.79, 2.84, 2.84], "Ti": [3.22, 3.22, 3.24, 3.24]}, "next_atom_beyond_those_A": 4.2, "Voronoi_volume_A3": 15.1}, "nearest_atom_to_that_site_now_A": 2.27, "Cl_to_that_A": 3.9, "over_the_lowest_form_eV": {"r²SCAN": 0.52}}, {"form": "C", "Cl": {"height_A": 0.44, "neighbours_A": {"Si": [2.3], "Ti": [2.44]}, "next_atom_beyond_those_A": 2.8, "Voronoi_volume_A3": 17.5, "from_the_nearest_Ti_site_A": 1.02, "Bader_charge_e": -0.78}, "emptiest_Ti_site_before_it_was_emptied": {"height_A": 0.0, "neighbours_A": {"Si": [2.58, 2.58, 2.59, 2.59, 2.75, 2.75, 2.79, 2.79, 2.84, 2.84], "Ti": [3.22, 3.22, 3.24, 3.24]}, "next_atom_beyond_those_A": 4.2, "Voronoi_volume_A3": 15.1}, "nearest_atom_to_that_site_now_A": 2.5, "Cl_to_that_A": 5.26, "over_the_lowest_form_eV": {"r²SCAN": 0.54}}, {"form": "D", "Cl": {"height_A": 0.52, "neighbours_A": {"Si": [2.29, 2.77, 2.91, 2.95, 2.98, 3.01], "Ti": [2.6, 2.77]}, "next_atom_beyond_those_A": 3.14, "Voronoi_volume_A3": 17.7, "from_the_nearest_Ti_site_A": 1.03, "Bader_charge_e": -0.79}, "emptiest_Ti_site_before_it_was_emptied": {"height_A": 0.0, "neighbours_A": {"Si": [2.58, 2.58, 2.59, 2.59, 2.75, 2.75, 2.79, 2.79, 2.84, 2.84], "Ti": [3.22, 3.22, 3.24, 3.24]}, "next_atom_beyond_those_A": 4.2, "Voronoi_volume_A3": 15.1}, "nearest_atom_to_that_site_now_A": 2.48, "Cl_to_that_A": 4.69, "over_the_lowest_form_eV": {"r²SCAN": 0.57}}, {"form": "E", "Cl": {"height_A": 1.55, "neighbours_A": {"Si": [2.23, 2.58, 2.67], "Ti": [2.48]}, "next_atom_beyond_those_A": 3.1, "Voronoi_volume_A3": 19.8, "from_the_nearest_Ti_site_A": 1.62, "Bader_charge_e": -0.83}, "emptiest_Ti_site_before_it_was_emptied": {"height_A": 0.0, "neighbours_A": {"Si": [2.58, 2.58, 2.59, 2.59, 2.75, 2.75, 2.79, 2.79, 2.84, 2.84], "Ti": [3.22, 3.22, 3.24, 3.24]}, "next_atom_beyond_those_A": 4.2, "Voronoi_volume_A3": 15.1}, "nearest_atom_to_that_site_now_A": 2.16, "Cl_to_that_A": 4.23, "host_atoms_well_off_their_sites": 2, "over_the_lowest_form_eV": {"r²SCAN": 3.09}}, {"form": "F", "Cl": {"height_A": 0.52, "neighbours_A": {"Si": [2.3, 2.72, 2.94, 2.94, 2.95], "Ti": [2.47, 2.51]}, "next_atom_beyond_those_A": 3.0, "Voronoi_volume_A3": 16.5, "from_the_nearest_Ti_site_A": 1.02, "Bader_charge_e": -0.84}, "emptiest_Ti_site_before_it_was_emptied": {"height_A": 0.0, "neighbours_A": {"Si": [2.58, 2.58, 2.59, 2.59, 2.75, 2.75, 2.79, 2.79, 2.84, 2.84], "Ti": [3.22, 3.22, 3.24, 3.24]}, "next_atom_beyond_those_A": 4.2, "Voronoi_volume_A3": 15.1}, "nearest_atom_to_that_site_now_A": 2.19, "Cl_to_that_A": 5.15, "host_atoms_well_off_their_sites": 2, "over_the_lowest_form_eV": {"r²SCAN": 3.11}}], "main_hops": [{"hop": 1, "between_forms": ["B", "C"], "atoms_that_move_A": [["Cl", 4.55]], "Cl_at_the_top": {"height_A": 0.0, "neighbours_A": {"Si": [2.17, 2.17]}, "next_atom_beyond_those_A": 2.61, "Voronoi_volume_A3": 18.9, "Bader_charge_e": -1.01}, "top_over_its_two_ends_eV": {"r²SCAN": [2.43, 2.41]}, "top_over_the_lowest_form_eV": {"r²SCAN": 2.95}}, {"hop": 2, "between_forms": ["B", "D"], "atoms_that_move_A": [["Ti", 3.36]], "Ti_at_the_top": {"height_A": 0.04, "neighbours_A": {"Si": [2.46, 2.5, 2.6, 2.62, 2.62, 2.64]}, "next_atom_beyond_those_A": 3.06, "Voronoi_volume_A3": 18.2, "Bader_charge_e": 1.25}, "top_over_its_two_ends_eV": {"r²SCAN": [2.59, 2.55]}, "top_over_the_lowest_form_eV": {"r²SCAN": 3.11}}, {"hop": 3, "between_forms": ["E", "F"], "atoms_that_move_A": [["Ti", 2.0], ["Cl", 1.67]], "Cl_at_the_top": {"height_A": 0.54, "neighbours_A": {"Si": [2.28], "Ti": [2.43, 2.48]}, "next_atom_beyond_those_A": 2.8, "Voronoi_volume_A3": 16.8, "Bader_charge_e": -0.85}, "top_over_its_two_ends_eV": {"r²SCAN": [0.59, 0.56]}, "top_over_the_lowest_form_eV": {"r²SCAN": 3.67}}], "lowest_route_along_[100]": {"hops_in_a_repeat": 28, "repeat_A": {"[100]": 4.78, "[01-1]": 5.92}, "highest_hop": 3, "migration_barrier_eV": {"r²SCAN": 3.67, "PBEsol": 3.76, "RPBE": 3.45}}, "lowest_route_along_[01-1]": {"hops_in_a_repeat": 6, "repeat_A": {"[100]": 0.0, "[01-1]": 5.92}, "highest_hop": 2, "migration_barrier_eV": {"r²SCAN": 3.11, "PBEsol": 3.18, "RPBE": 2.91}}}], "result": {"in the perfect crystal": {"migration_barrier_eV": {"r²SCAN": 3.66, "PBEsol": 3.9, "RPBE": 3.44}}, "along [100]": {"migration_barrier_eV": {"r²SCAN": 3.67, "PBEsol": 3.76, "RPBE": 3.45}}, "along [01-1]": {"migration_barrier_eV": {"r²SCAN": 3.11, "PBEsol": 3.18, "RPBE": 2.91}}, "segregation_energy_eV_negative_if_bound": {"r²SCAN": -0.84, "PBEsol": -0.76, "RPBE": -0.79}, "easiest_top_over_the_lowest_state_in_the_perfect_crystal_eV": {"r²SCAN": 2.28, "PBEsol": 2.43, "RPBE": 2.12}, "easiest_direction_less_the_perfect_crystal_eV": {"r²SCAN": -0.55, "PBEsol": -0.72, "RPBE": -0.53}, "agreement": "The methods agree on the sign. In r²SCAN, PBEsol and RPBE the migration barrier is lower along the boundary. They span 0.19 eV, or 26% of the largest.", "with_the_segregation_energy_counted": {"about": "That difference plus the segregation energy is the change in the activation energy of the flux that this defect carries, while it's dilute and in equilibrium with the perfect crystal. A strongly bound one soon fills its sites, and then gains less. Another defect may carry more.", "easiest_direction_less_the_perfect_crystal_eV": {"r²SCAN": -1.38, "PBEsol": -1.48, "RPBE": -1.32}, "agreement": "The methods agree on the sign. In r²SCAN, PBEsol and RPBE that flux has a lower activation energy along the boundary. They span 0.16 eV, or 11% of the largest."}, "log10_rates": {"about": "The common logarithm of (kT/h) exp(−E/kT), per second, with that migration barrier as E. The prefactor is assumed, and entropies and correlation are left out, so it may be off by a few powers of ten. It's for a defect that is already there.", "at_100_C": {"easiest direction": {"r²SCAN": -29.1, "PBEsol": -30.1, "RPBE": -26.4, "spread": 3.7}, "perfect crystal": {"r²SCAN": -36.5, "PBEsol": -39.8, "RPBE": -33.6, "spread": 6.2}}, "at_400_C": {"easiest direction": {"r²SCAN": -10.1, "PBEsol": -10.7, "RPBE": -8.6, "spread": 2.1}, "perfect crystal": {"r²SCAN": -14.3, "PBEsol": -16.1, "RPBE": -12.6, "spread": 3.5}}}}, "structures": {"of": "Cl in place of Ti, with one Ti vacancy, at the boundary, relaxed in r²SCAN", "cell_A": [[9.5577, 5.9227, 0.0], [-9.5577, 5.9227, 0.0], [0.0, 0.0, 23.9105]], "boundary_at_z_A": 11.96, "symbols": "Si Si Si Si Si Si Si Si Si Si Si Si Si Si Si Si Si Si Si Si Si Si Si Si Si Si Si Si Si Si Si Si Ti Ti Ti Ti Ti Ti Ti Ti Si Si Si Si Si Si Si Si Si Si Si Si Si Si Si Si Si Si Si Si Si Si Si Si Si Si Si Si Si Si Si Si Si Si Si Si Si Si Si Si Si Si Si Si Si Si Si Si Si Si Si Si Si Si Si Si Si Si Si Si Si Si Si Si Si Si Si Si Si Si Si Si Si Si Si Si Si Si Si Si Si Si Si Si Si Si Si Si Si Si Si Si Si Si Si Si Ti Ti Ti Ti Ti Ti Ti Ti Ti Ti Ti Ti Ti Ti Ti Ti Ti Ti Ti Ti Ti Ti Ti Ti Ti Ti Ti Ti Ti Ti Ti Ti Ti Ti Ti Ti Ti Ti Ti Ti Ti Ti Ti Ti Ti Ti Ti Ti Ti Ti Ti Ti Ti Ti Cl", "lowest_form_A": [[-1.78, 11.53, 1.15], [-3.0, 8.57, 1.15], [-0.6, 9.53, 1.99], [-4.18, 6.57, 1.99], [-0.6, 9.53, 21.92], [-4.18, 6.57, 21.92], [-3.0, 8.57, 22.76], [-1.78, 11.53, 22.76], [3.0, 5.61, 1.15], [1.78, 2.65, 1.15], [4.18, 3.61, 1.99], [0.6, 0.65, 1.99], [4.18, 3.61, 21.92], [0.6, 0.65, 21.92], [1.78, 2.65, 22.76], [3.0, 5.61, 22.76], [3.0, 11.53, 1.15], [1.78, 8.57, 1.15], [4.18, 9.53, 1.99], [0.6, 6.57, 1.99], [4.18, 9.53, 21.92], [0.6, 6.57, 21.92], [1.78, 8.57, 22.76], [3.0, 11.53, 22.76], [7.78, 11.53, 1.15], [6.56, 8.57, 1.15], [8.95, 9.53, 1.99], [5.38, 6.57, 1.99], [8.95, 9.53, 21.92], [5.38, 6.57, 21.92], [6.56, 8.57, 22.76], [7.78, 11.53, 22.76], [-4.14, 10.6, 0.0], [-0.64, 7.63, 0.0], [0.64, 4.67, 0.0], [4.14, 1.71, 0.0], [0.64, 10.6, 0.0], [4.14, 7.63, 0.0], [5.42, 10.6, 0.0], [8.92, 7.63, 0.0], [-4.19, 8.44, 3.97], [-0.59, 11.39, 3.97], [-1.79, 9.44, 5.01], [-2.99, 6.49, 5.0], [-1.78, 11.26, 6.92], [-3.0, 8.31, 6.91], [-4.2, 6.39, 7.98], [-0.6, 9.33, 7.97], [-4.22, 8.15, 9.89], [-0.62, 11.21, 9.97], [-1.74, 9.19, 10.78], [-2.99, 6.2, 10.81], [-2.94, 6.16, 13.12], [-1.64, 9.16, 13.17], [-4.15, 8.03, 14.16], [-0.61, 11.22, 13.95], [-0.58, 9.32, 15.94], [-4.18, 6.31, 16.01], [-3.0, 8.31, 17.0], [-1.79, 11.27, 16.98], [-2.99, 6.47, 18.91], [-1.78, 9.44, 18.89], [-0.59, 11.38, 19.93], [-4.18, 8.43, 19.94], [0.59, 2.5, 3.97], [4.19, 5.46, 3.97], [2.98, 3.51, 5.02], [1.78, 0.55, 5.02], [2.96, 5.33, 6.87], [1.77, 2.38, 6.91], [0.58, 0.43, 7.96], [4.16, 3.31, 7.86], [0.46, 2.28, 9.84], [5.51, 3.62, 12.27], [2.5, 2.8, 10.9], [1.82, 0.27, 10.82], [1.82, 0.27, 13.13], [3.0, 3.24, 13.11], [0.62, 2.29, 13.98], [4.26, 5.23, 14.02], [4.19, 3.42, 15.94], [0.6, 0.44, 15.94], [1.8, 2.39, 16.99], [3.0, 5.35, 16.99], [1.79, 0.55, 18.9], [3.0, 3.52, 18.9], [4.19, 5.47, 19.94], [0.59, 2.5, 19.93], [0.58, 8.43, 3.97], [4.18, 11.39, 3.96], [2.98, 9.45, 5.01], [1.77, 6.49, 5.01], [2.97, 11.27, 6.92], [1.78, 8.32, 6.93], [0.59, 6.35, 7.98], [4.18, 9.34, 7.96], [0.56, 8.29, 9.96], [4.16, 11.16, 9.95], [3.12, 9.12, 13.11], [1.57, 6.3, 10.78], [1.77, 6.25, 13.11], [3.1, 9.1, 10.8], [0.63, 8.22, 13.96], [4.18, 11.16, 13.99], [4.19, 9.34, 15.96], [0.6, 6.37, 15.94], [1.79, 8.31, 17.0], [2.99, 11.27, 17.0], [1.79, 6.48, 18.9], [2.99, 9.44, 18.9], [4.19, 11.39, 19.94], [0.59, 8.43, 19.94], [5.36, 8.43, 3.98], [8.97, 11.4, 3.97], [7.78, 9.45, 4.99], [6.56, 6.48, 5.02], [7.75, 11.31, 6.91], [6.59, 8.4, 6.89], [5.48, 6.48, 7.82], [8.93, 9.37, 7.93], [5.34, 8.24, 9.92], [8.92, 11.17, 9.95], [7.71, 9.17, 10.82], [6.65, 6.29, 10.86], [6.43, 6.27, 13.13], [7.76, 9.17, 13.12], [5.31, 8.23, 13.99], [8.98, 11.18, 13.97], [8.98, 9.34, 15.94], [5.4, 6.39, 15.95], [6.58, 8.32, 16.99], [7.78, 11.27, 17.0], [6.57, 6.48, 18.89], [7.78, 9.43, 18.9], [8.98, 11.39, 19.94], [5.37, 8.42, 19.94], [-1.78, 7.5, 3.02], [-3.0, 10.46, 3.02], [-0.6, 7.41, 5.98], [-4.19, 10.37, 5.99], [-1.81, 7.32, 8.93], [-0.65, 7.17, 11.95], [-3.06, 10.3, 8.93], [-3.0, 10.23, 14.97], [-1.78, 7.28, 15.01], [-4.18, 10.36, 17.94], [-0.59, 7.39, 17.94], [-1.77, 7.5, 20.89], [-3.0, 10.45, 20.89], [3.0, 1.57, 3.03], [1.78, 4.53, 3.03], [4.17, 1.46, 5.95], [0.59, 4.44, 5.96], [1.83, 4.34, 8.97], [2.99, 1.37, 8.9], [4.2, 1.21, 12.0], [0.64, 4.21, 11.96], [1.81, 4.34, 14.97], [3.01, 1.38, 15.0], [0.61, 4.44, 17.94], [4.18, 1.47, 17.96], [3.0, 1.57, 20.88], [1.78, 4.53, 20.89], [3.0, 7.5, 3.03], [1.77, 10.46, 3.02], [4.16, 7.41, 5.96], [0.58, 10.36, 5.98], [1.79, 10.26, 8.95], [3.02, 7.24, 8.9], [0.61, 10.13, 11.96], [1.8, 10.25, 14.98], [3.01, 7.28, 15.01], [0.6, 10.36, 17.93], [4.18, 7.4, 17.94], [3.0, 7.5, 20.89], [1.78, 10.46, 20.89], [7.78, 7.5, 3.03], [6.55, 10.46, 3.02], [8.95, 7.4, 5.97], [5.36, 10.39, 5.96], [6.55, 10.27, 8.91], [7.75, 7.32, 8.91], [8.95, 7.16, 11.97], [5.4, 10.15, 11.96], [6.57, 10.24, 15.01], [7.77, 7.32, 14.97], [5.38, 10.36, 17.96], [8.96, 7.39, 17.93], [7.78, 7.49, 20.88], [6.56, 10.46, 20.89], [-5.46, 11.17, 9.93]], "top_of_the_easiest_route_A": [[-1.78, 11.53, 1.15], [-3.0, 8.57, 1.15], [-0.6, 9.53, 1.99], [-4.18, 6.57, 1.99], [-0.6, 9.53, 21.92], [-4.18, 6.57, 21.92], [-3.0, 8.57, 22.76], [-1.78, 11.53, 22.76], [3.0, 5.61, 1.15], [1.78, 2.65, 1.15], [4.18, 3.61, 1.99], [0.6, 0.65, 1.99], [4.18, 3.61, 21.92], [0.6, 0.65, 21.92], [1.78, 2.65, 22.76], [3.0, 5.61, 22.76], [3.0, 11.53, 1.15], [1.78, 8.57, 1.15], [4.18, 9.53, 1.99], [0.6, 6.57, 1.99], [4.18, 9.53, 21.92], [0.6, 6.57, 21.92], [1.78, 8.57, 22.76], [3.0, 11.53, 22.76], [7.78, 11.53, 1.15], [6.56, 8.57, 1.15], [8.95, 9.53, 1.99], [5.38, 6.57, 1.99], [8.95, 9.53, 21.92], [5.38, 6.57, 21.92], [6.56, 8.57, 22.76], [7.78, 11.53, 22.76], [-4.14, 10.6, 0.0], [-0.64, 7.63, 0.0], [0.64, 4.67, 0.0], [4.14, 1.71, 0.0], [0.64, 10.6, 0.0], [4.14, 7.63, 0.0], [5.42, 10.6, 0.0], [8.92, 7.63, 0.0], [-4.19, 8.43, 3.96], [-0.59, 11.38, 3.96], [-1.78, 9.44, 5.0], [-3.0, 6.49, 5.02], [-1.79, 11.28, 6.9], [-2.96, 8.34, 6.93], [-4.14, 6.41, 7.92], [-0.59, 9.35, 7.96], [-4.24, 8.36, 9.95], [-0.57, 11.21, 9.93], [-1.66, 9.25, 10.8], [-3.62, 6.2, 10.66], [-3.49, 6.23, 13.2], [-1.68, 9.18, 13.1], [-4.25, 8.33, 13.99], [-0.59, 11.18, 13.97], [-0.57, 9.33, 15.94], [-4.13, 6.44, 16.0], [-2.96, 8.36, 17.0], [-1.78, 11.28, 17.0], [-3.0, 6.49, 18.9], [-1.77, 9.44, 18.91], [-0.58, 11.39, 19.94], [-4.19, 8.43, 19.95], [0.59, 2.51, 3.96], [4.19, 5.46, 3.96], [2.99, 3.52, 5.0], [1.78, 0.56, 4.99], [2.98, 5.34, 6.9], [1.8, 2.4, 6.89], [0.61, 0.45, 7.95], [4.2, 3.42, 7.94], [0.58, 2.32, 9.97], [4.21, 5.23, 9.93], [3.07, 3.21, 10.82], [1.76, 0.35, 10.79], [1.76, 0.35, 13.14], [3.08, 3.21, 13.12], [0.59, 2.34, 13.95], [4.17, 5.24, 13.98], [4.2, 3.42, 15.98], [0.6, 0.44, 15.94], [1.78, 2.4, 17.02], [2.99, 5.35, 17.02], [1.78, 0.56, 18.91], [2.99, 3.52, 18.91], [4.19, 5.46, 19.95], [0.59, 2.5, 19.95], [0.58, 8.43, 3.97], [4.19, 11.39, 3.96], [2.99, 9.43, 5.0], [1.78, 6.48, 5.01], [2.99, 11.27, 6.86], [1.77, 8.32, 6.9], [0.58, 6.41, 8.02], [4.17, 9.23, 7.9], [0.55, 8.26, 9.88], [4.15, 11.02, 9.51], [2.78, 8.88, 10.79], [2.04, 6.05, 10.83], [1.83, 6.17, 13.15], [2.74, 8.85, 13.1], [0.49, 8.15, 13.93], [4.18, 11.09, 14.43], [4.19, 9.24, 16.0], [0.62, 6.38, 15.97], [1.78, 8.32, 17.0], [2.98, 11.27, 17.03], [1.78, 6.47, 18.91], [3.0, 9.43, 18.91], [4.19, 11.39, 19.95], [0.59, 8.43, 19.94], [5.37, 8.42, 3.96], [8.97, 11.39, 3.97], [7.77, 9.43, 5.0], [6.56, 6.46, 4.99], [7.77, 11.27, 6.89], [6.56, 8.3, 6.89], [5.37, 6.37, 7.95], [8.96, 9.22, 7.85], [5.34, 8.16, 9.91], [8.93, 10.88, 9.62], [7.73, 9.08, 10.79], [6.59, 6.21, 10.81], [6.57, 6.22, 13.12], [7.81, 9.15, 13.12], [5.34, 8.2, 13.99], [8.99, 11.08, 14.16], [8.97, 9.32, 15.97], [5.38, 6.37, 15.96], [6.58, 8.31, 17.0], [7.77, 11.28, 17.02], [6.58, 6.47, 18.91], [7.77, 9.43, 18.91], [8.97, 11.39, 19.94], [5.37, 8.42, 19.95], [-1.78, 7.5, 3.02], [-3.0, 10.46, 3.02], [-0.6, 7.4, 5.98], [-4.18, 10.36, 5.96], [-2.96, 10.28, 8.91], [-1.8, 7.25, 9.01], [-4.13, 10.14, 11.97], [-2.97, 10.27, 14.99], [-1.83, 7.28, 14.98], [-4.17, 10.37, 17.95], [-0.6, 7.4, 17.94], [-1.78, 7.5, 20.89], [-3.0, 10.46, 20.89], [3.0, 1.57, 3.02], [1.78, 4.54, 3.02], [4.18, 1.49, 5.96], [0.6, 4.44, 5.96], [1.78, 4.32, 8.92], [3.01, 1.39, 8.88], [4.19, -1.11, 12.0], [0.54, 4.22, 11.94], [1.8, 4.32, 15.02], [2.99, 1.4, 15.05], [0.6, 4.43, 17.96], [4.18, 1.48, 17.96], [3.0, 1.57, 20.89], [1.77, 4.53, 20.89], [3.0, 7.49, 3.02], [1.78, 10.46, 3.02], [4.17, 7.38, 5.94], [0.6, 10.36, 5.95], [1.81, 10.28, 8.92], [2.97, 7.24, 8.88], [4.17, 7.09, 11.96], [0.7, 10.16, 11.95], [1.82, 10.25, 14.96], [3.0, 7.25, 15.05], [0.61, 10.36, 17.95], [4.18, 7.38, 17.96], [3.0, 7.5, 20.89], [1.78, 10.46, 20.89], [7.78, 7.5, 3.02], [6.55, 10.46, 3.02], [8.96, 7.38, 5.95], [5.38, 10.35, 5.96], [6.54, 10.22, 8.88], [7.76, 7.26, 8.89], [8.95, 7.14, 11.96], [6.56, 10.26, 15.0], [7.78, 7.29, 15.0], [5.38, 10.35, 17.95], [8.96, 7.39, 17.95], [7.78, 7.5, 20.89], [6.55, 10.46, 20.89], [-0.96, 6.26, 11.53]]}, "notes_on_the_results": {"doubts": ["For Cl in place of Ti, with one Ti vacancy, at the boundary: its lowest form has an atom on another element's site, and might come apart. Such forms weren't sought systematically, so other cells may have one that was missed. In r²SCAN, at the relaxations' settings, it lies 0.25 eV under the lowest relaxed form with none, from which its barriers would be that much lower.", "For Cl in place of Ti, with one Ti vacancy, at the boundary: its route along [100] passes a form with an atom on another element's site, and such routes weren't sought systematically.", "For Cl in place of Ti, with one Ti vacancy, in the perfect crystal: its lowest form has an atom on another element's site, and might come apart. Such forms weren't sought systematically, so other cells may have one that was missed. In r²SCAN, at the relaxations' settings, it lies 0.32 eV under the lowest relaxed form with none, from which its barriers would be that much lower. The relaxed hops of its routes don't pass that form, so its barriers assume equilibrium between the forms, and leaving it may take more.", "For Cl in place of Ti, with one Ti vacancy, in the perfect crystal: its route in any direction passes a form with an atom on another element's site, and such routes weren't sought systematically."]}, "run_times": ["search for forms and paths on the learned potential PET-MAD (191 atoms): 10,163 s on 16 vCPUs (AMD EPYC).", "r²SCAN relaxations of forms, paths and saddles in the DFT code, 93 runs (95 to 191 atoms): 48 to 4,704 s each on 8 vCPUs (AMD EPYC, AMD EPYC 9755, Intel Xeon, Intel Xeon 6975P-C).", "search for forms and paths on the learned potential PET-MAD, 24 runs (95 to 191 atoms): 3 to 3,008 s each on 8 vCPUs (AMD EPYC, Intel Xeon).", "r²SCAN single point, with a search for lower electronic states, in the DFT code, 11 runs (191 to 384 atoms): 32 to 75 s each on one H100.", "PBEsol stresses of the perfect crystal, for its lattice, in the DFT code (6 atoms): 76 s on 16 vCPUs (AMD EPYC).", "PBEsol single point, with a search for lower electronic states, in the DFT code, 4 runs (191 to 192 atoms): 23 to 28 s each on one H100.", "RPBE stresses of the perfect crystal, for its lattice, in the DFT code (6 atoms): 59 s on 16 vCPUs (AMD EPYC).", "RPBE single point, with a search for lower electronic states, in the DFT code, 4 runs (191 to 192 atoms): 22 to 30 s each on one H100.", "r²SCAN single point, with a search for lower electronic states, in the DFT code (192 atoms): 27 s on one H200.", "r²SCAN single point, with a search for lower electronic states, in the DFT code, 8 runs (95 to 96 atoms): 278 to 546 s each on 8 vCPUs (AMD EPYC, Intel Xeon).", "PBEsol single point, with a search for lower electronic states, in the DFT code, 3 runs (95 to 96 atoms): 150 to 203 s each on 8 vCPUs (AMD EPYC).", "RPBE single point, with a search for lower electronic states, in the DFT code, 3 runs (95 to 96 atoms): 138 to 174 s each on 8 vCPUs (AMD EPYC).", "r²SCAN relaxation (95 atoms): 53 s on 8 vCPUs (AMD EPYC).", "r²SCAN relaxation (383 atoms): 12 s on one H100."]}